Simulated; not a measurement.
{"property": "how strain changes a point defect's energies", "host": "hexagonal La2O3", "formula": "La2O3", "defect": "Ge on a site of La paired with an interstitial O", "symbol": "Ge_La–O_i", "method": "Plane-wave PAW DFT, in a supercell of 120 sites with one k-point away from Γ, Gaussian smearing of 0.01 eV and no symmetry, at 0 K and without vibrations, dispersion or spin–orbit coupling. Each charge starts from its own lowest site, structure and spin, which a search of many sites, rebonded shapes and random moves had found in r²SCAN and HSE06, without strain and with an older build. HSE06 relaxed the atoms to 0.005 eV/Å without strain, and to 0.01 at each strain of the series. DD-r²SCAN and r²SCAN each moved the atoms again, without strain. Each method has its own lattice and elastic constants, and its cutoff's middle is 510 eV in HSE06, 570 eV in DD-r²SCAN and 570 eV in r²SCAN. DD-r²SCAN is a dielectric-dependent global hybrid on r²SCAN, whose 22.5% of exact exchange is the inverse of r²SCAN's optical permittivity. Each relaxed cell was searched for lower electronic states, with an open shell's net spin held. A strained one starts from the unstrained structure and magnetic order, so another form may come lower under strain. Dipoles come from the stress less the perfect supercell's, averaged over the defect's own symmetry. Charged formation energies have Kumagai and Oba's correction, with r²SCAN's static permittivity and its slope in the strain. Their dipoles take the band edge's own slope, in place of the program's estimated offset.", "known_error": "Against measurements, and as a share of their mean size, HSE06 missed the volumes of 12 dopants in Si, Ge, GaAs and diamond by 20% on average, the pressure shifts of 16 levels in Si, Ge, GaAs and InP by 19%, and the traceless dipoles of 6 defects in Si and diamond by 26%, with every clear sign right. Most of those levels' shifts are largely the band's own. No other host was checked, and so no oxide or nitride.", "definitions": "Strain and stress are positive in tension. The conventional cell's a lies along x and its b in the plane of x and y, and tensors are listed as xx, yy, zz, yz, xz and xy. The elastic dipole is minus the formation energy's slope in the strain, with the atoms' chemical potentials fixed. The relaxation volume is that energy's slope in the pressure, where 1 Å³ is 6.24 meV/GPa. It's the crystal's change of volume at a fixed number of sites. An atom's listed neighbours are only its nearest, and may leave out bonds that are over about a tenth longer. A charged defect's values depend on where its electrons go, and have the Fermi level tied to the valence band's top unless they name the conduction band. Where a strain splits either edge, dipoles and slopes take its mean, while the series takes the highest valence state and the lowest conduction one. In this host two valleys of the valence band's top are nearly level, so its slope is a blend of theirs. Under biaxial strain the crystal is a film on the named plane with a free face, and under uniaxial stress a bar along the named direction with free sides, both by linear elasticity. Slopes are for the printed orientation under each equivalent plane or direction. The series takes at each sign the one that lowers the energy most, as if the defect could turn. Each charge is oriented and turned by itself, so the difference of two charges' printed slopes needn't be a level's. The values hold only for the printed form and its copies under the host's symmetry. Any form on an unlike site or along an unlike bond wasn't strained, though it can lie close in energy and have slopes of the other sign.", "notes": ["At the charge +1: In the search this pair lay above its separated parts at every Fermi level, so it isn't bound, and would last only while they can't move.", "By the search it can also take the charge -5, -3 and +3, at which it wasn't strained.", "All the methods share a supercell and k-point that needn't have the host's symmetry. Where an unpaired electron has nearly equal orbitals to choose from, that can pick one or turn the dipole."], "host_crystal": {"space_group": "P-3m1", "a_b_c_Å": {"HSE06": [3.919, 3.919, 6.139], "DD-r²SCAN": [3.923, 3.923, 6.111], "r²SCAN": [3.935, 3.935, 6.127]}, "volume_per_atom_Å3": {"HSE06": 16.33, "DD-r²SCAN": 16.29, "r²SCAN": 16.43}, "bulk_modulus_GPa": {"HSE06": 117, "DD-r²SCAN": 121, "r²SCAN": 116}, "elastic_constants_in_HSE06_GPa": {"C11": 215, "C12": 127, "C13": 83, "C14": 35, "C24": -35, "C33": 138, "C44": 63, "C56": 35, "C66": 44}, "band_gap_eV": {"HSE06": 5.28, "DD-r²SCAN": 6.05, "r²SCAN": 4.23}, "gap_under_pressure_meV_per_GPa": {"HSE06": 5.2, "DD-r²SCAN": 3.0, "r²SCAN": 1.8}, "dipole_to_add_per_unit_charge_for_the_conduction_band_in_HSE06_eV": [3.6, 3.6, -1.3, 0.0, 0.0, 0.0]}, "states": [{"charge": 2, "net_spin_μB": 1, "structure_in_HSE06": {"point_group_within_0.04_Å": "1", "in_words": "One Ge has 4 O at 1.76 to 1.80 Å, and lies 0.89 Å from a site of La, which in the perfect crystal has 7 neighbours at a mean 2.53 Å. One O lies between the sites, with 1 O at 1.31 Å and 2 La at 2.56 to 2.65 Å. The host's other largest moves are O by 0.58 Å, O by 0.50 Å, O by 0.49 Å and O by 0.42 Å. The largest moments, in μB, are 0.51 on O and 0.35 on O.", "nearest_atoms_Å": ["O 0.57 0.26 -1.20", "Ge -0.57 -0.26 1.21", "O 1.61 1.06 -1.11", "O 0.95 -1.14 1.01", "O -2.06 -1.13 0.86", "O -0.56 1.49 1.01", "O -0.62 -0.29 3.01", "La 1.33 -1.59 -2.80", "La -0.74 1.98 -2.73", "O -0.51 -2.93 -1.32"]}, "Bader_charges_and_volumes_in_HSE06": "Ge +2.45 e and 8.0 Å³; O -0.36 e and 11.1 Å³; the perfect host's La +2.13 e and 18.6 Å³; the perfect host's O -1.42 e and 14.8 Å³", "elastic_dipole_eV": {"HSE06": [-0.4, 2.1, 13.6, 2.3, 1.7, -2.3], "DD-r²SCAN": [-3.5, -0.3, 12.5, 2.6, 1.1, -2.5], "r²SCAN": [-5.3, -2.2, 11.8, 2.4, 0.7, -2.7]}, "relaxation_volume_Å3": {"HSE06": 11.9, "DD-r²SCAN": 9.6, "r²SCAN": 8.4}, "relaxation_volume_with_the_Fermi_level_at_the_conduction_band_Å3": {"HSE06": 13.6, "DD-r²SCAN": 10.6, "r²SCAN": 9.0}, "slopes_of_the_formation_energy": {"meV_per_%_of_biaxial_strain": {"(0 0 1)": {"HSE06": 148, "DD-r²SCAN": 196, "r²SCAN": 225}}, "meV_per_%_of_strain_under_uniaxial_stress": {"[1 0 0]": {"HSE06": 67, "DD-r²SCAN": 85, "r²SCAN": 87}, "[1 1 0]": {"HSE06": 50, "DD-r²SCAN": 57, "r²SCAN": 64}, "[0 1 0]": {"HSE06": -42, "DD-r²SCAN": -29, "r²SCAN": -22}}}}, {"charge": 1, "net_spin_μB": 0, "structure_in_HSE06": {"point_group_within_0.1_Å": "1", "in_words": "One Ge has 5 O at 1.79 to 2.00 Å, and lies 0.62 Å from a site of La, which in the perfect crystal has 7 neighbours at a mean 2.53 Å. One O lies between the sites, with 1 O at 1.46 Å, 1 Ge at 2.00 Å and 2 La at 2.60 Å. The host's other largest moves are O by 0.68 Å, O by 0.44 Å, O by 0.42 Å and O by 0.39 Å.", "nearest_atoms_Å": ["O 0.26 0.15 -0.95", "Ge -0.26 -0.15 0.95", "O 1.52 0.88 -1.06", "O -1.81 -1.04 0.75", "O 1.26 -1.14 1.07", "O -0.35 1.66 1.08", "O -0.38 -0.22 2.86", "La 1.46 -1.41 -2.65", "La -0.49 1.97 -2.65", "O -2.67 1.16 -1.28", "O -0.33 -2.91 -1.25"]}, "Bader_charges_and_volumes_in_HSE06": "Ge +2.49 e and 7.3 Å³; O -0.72 e and 10.7 Å³", "elastic_dipole_eV": {"HSE06": [-8.0, -5.5, 5.1, 2.2, 3.6, -2.2], "DD-r²SCAN": [-10.0, -7.2, 4.2, 2.3, 3.7, -2.4], "r²SCAN": [-9.5, -6.8, 5.0, 2.1, 3.5, -2.3]}, "relaxation_volume_Å3": {"HSE06": 0.7, "DD-r²SCAN": -0.7, "r²SCAN": 0.2}, "relaxation_volume_with_the_Fermi_level_at_the_conduction_band_Å3": {"HSE06": 1.5, "DD-r²SCAN": -0.2, "r²SCAN": 0.5}, "slopes_of_the_formation_energy": {"meV_per_%_of_biaxial_strain": {"(0 0 1)": {"HSE06": 196, "DD-r²SCAN": 225, "r²SCAN": 227}}, "meV_per_%_of_strain_under_uniaxial_stress": {"[1 0 0]": {"HSE06": 75, "DD-r²SCAN": 84, "r²SCAN": 82}, "[1 1 0]": {"HSE06": 73, "DD-r²SCAN": 82, "r²SCAN": 80}, "[0 1 0]": {"HSE06": -48, "DD-r²SCAN": -36, "r²SCAN": -31}}}}, {"charge": -1, "net_spin_μB": 0, "structure_in_HSE06": {"point_group_within_0.1_Å": "m", "in_words": "One Ge has 4 O at 1.73 to 1.79 Å, and lies 0.16 Å from a site of La, which in the perfect crystal has 7 neighbours at a mean 2.53 Å. One O lies between the sites, with 1 Ge at 1.73 Å and 3 La at 2.57 to 2.60 Å. The host's other largest moves are O by 1.03 Å, O by 0.58 Å, O by 0.58 Å and O by 0.57 Å.", "nearest_atoms_Å": ["Ge 0.00 0.01 0.86", "O 0.00 -0.01 -0.86", "O -1.47 -0.84 1.44", "O 0.00 1.71 1.43", "O 1.47 -0.84 1.44", "La 0.00 2.13 -2.28", "La -1.88 -1.09 -2.30", "La 1.88 -1.09 -2.30", "O 0.00 -2.82 -0.78", "O 0.00 0.02 4.18"]}, "Bader_charges_and_volumes_in_HSE06": "Ge +2.46 e and 7.6 Å³; O -1.35 e and 12.5 Å³", "elastic_dipole_eV": {"HSE06": [2.0, 1.4, 9.3, -0.5, 0.0, 0.0], "DD-r²SCAN": [0.0, -0.5, 8.4, -0.5, 0.0, 0.0], "r²SCAN": [0.9, 0.4, 8.0, -0.4, 0.0, 0.0]}, "relaxation_volume_Å3": {"HSE06": 8.7, "DD-r²SCAN": 7.0, "r²SCAN": 7.3}, "relaxation_volume_with_the_Fermi_level_at_the_conduction_band_Å3": {"HSE06": 7.9, "DD-r²SCAN": 6.5, "r²SCAN": 7.0}, "slopes_of_the_formation_energy": {"meV_per_%_of_biaxial_strain": {"(0 0 1)": {"HSE06": 78, "DD-r²SCAN": 112, "r²SCAN": 89}}, "meV_per_%_of_strain_under_uniaxial_stress": {"[1 0 0]": {"HSE06": 4, "DD-r²SCAN": 14, "r²SCAN": 10}, "[1 1 0], [0 1 0]": {"HSE06": 18, "DD-r²SCAN": 25, "r²SCAN": 21}}}}], "levels": [{"transition": "(+2/+1)", "above_the_valence_band_eV": {"HSE06": 0.85, "DD-r²SCAN": 1.21, "r²SCAN": 0.13}, "growth_of_its_distance_from_the_valence_band_meV_per_GPa": {"HSE06": -70, "DD-r²SCAN": -64, "r²SCAN": -51}, "growth_of_its_distance_from_the_conduction_band_meV_per_GPa": {"HSE06": 75, "DD-r²SCAN": 67, "r²SCAN": 53}}, {"transition": "(+1/-1)", "above_the_valence_band_eV": {"HSE06": 1.69, "DD-r²SCAN": 2.09, "r²SCAN": 0.92}, "growth_of_its_distance_from_the_valence_band_meV_per_GPa": {"HSE06": 25, "DD-r²SCAN": 24, "r²SCAN": 22}, "growth_of_its_distance_from_the_conduction_band_meV_per_GPa": {"HSE06": -20, "DD-r²SCAN": -21, "r²SCAN": -20}}], "agreement_of_the_methods": "Each of the defect's volumes and slopes has 3 methods. Of the 21 that aren't close to zero, they differ on the sign of 2 (the volume of the charge +1 and the volume of the charge +1 at the conduction band), and their range is a median 29% of the largest size. They agree on the order of the charges' volumes.", "series_in_HSE06": {"hydrostatic_pressure": {"volume_change_%": [-1.5, 0.0, 1.5], "pressure_GPa": [1.81, 0.0, -1.7], "band_gap_eV": [5.284, 5.28, 5.272], "charge_+2": {"change_in_formation_energy_meV": [122, 0, -146], "the_same_at_the_conduction_band_meV": [131, 0, -162], "mean_distance_from_Ge_to_its_4_nearest_O_Å": [1.777, 1.775, 1.775], "mean_distance_from_O_to_its_1_nearest_O_Å": [1.319, 1.313, 1.31]}, "charge_+1": {"change_in_formation_energy_meV": [7, 0, -17], "the_same_at_the_conduction_band_meV": [11, 0, -25], "mean_distance_from_Ge_to_its_5_nearest_O_Å": [1.862, 1.867, 1.872], "mean_distance_from_O_to_its_1_nearest_O_Å": [1.454, 1.457, 1.459]}, "charge_-1": {"change_in_formation_energy_meV": [88, 0, -99], "mean_distance_from_Ge_to_its_4_nearest_O_Å": [1.772, 1.775, 1.777], "mean_distance_from_O_to_its_1_nearest_Ge_Å": [1.722, 1.726, 1.73]}, "(+2/+1)_above_the_valence_band_eV": [0.735, 0.85, 0.979], "(+1/-1)_above_the_valence_band_eV": [1.729, 1.689, 1.648]}, "biaxial_strain_on_(0 0 1)": {"strain_%": [-2.0, -1.0, 0.0, 1.0, 2.0], "stress_GPa": [-5.24, -2.52, 0.0, 2.3, 4.39], "volume_change_per_unit_strain": 0.79, "band_gap_eV": [5.377, 5.353, 5.28, 5.163, 5.05], "rise_of_the_valence_top_beyond_its_mean_slope_meV": [62, 15, 0, 29, 56], "charge_+2": {"change_in_formation_energy_meV": [-283, -146, 0, 174, 270], "the_same_at_the_conduction_band_meV": [-89, 1, 0, -59, -189], "mean_distance_from_Ge_to_its_4_nearest_O_Å": [1.769, 1.772, 1.775, 1.778, 1.781], "mean_distance_from_O_to_its_1_nearest_O_Å": [1.321, 1.318, 1.313, 1.309, 1.305]}, "charge_+1": {"change_in_formation_energy_meV": [-397, -197, 0, 203, 358], "the_same_at_the_conduction_band_meV": [-299, -124, 0, 87, 128], "mean_distance_from_Ge_to_its_5_nearest_O_Å": [1.862, 1.864, 1.867, 1.869, 1.871], "mean_distance_from_O_to_its_1_nearest_O_Å": [1.457, 1.457, 1.457, 1.456, 1.456]}, "charge_-1": {"change_in_formation_energy_meV": [-286, -112, 0, 34, 29], "mean_distance_from_Ge_to_its_4_nearest_O_Å": [1.771, 1.773, 1.775, 1.776, 1.776], "mean_distance_from_O_to_its_1_nearest_Ge_Å": [1.727, 1.726, 1.726, 1.726, 1.726]}, "(+2/+1)_above_the_valence_band_eV": [0.737, 0.799, 0.85, 0.88, 0.938], "(+1/-1)_above_the_valence_band_eV": [1.744, 1.731, 1.689, 1.604, 1.524]}, "uniaxial_stress_along_[1 0 0]_unless_another_is_named": {"strain_%": [-1.0, 0.0, 1.0], "stress_GPa": [-0.83, 0.0, 0.81], "volume_change_per_unit_strain": 0.13, "band_gap_eV": [5.257, 5.28, 5.249], "rise_of_the_valence_top_beyond_its_mean_slope_meV": [35, 0, 14], "charge_+2": {"direction": ["[1 0 0]", null, "[0 1 0]"], "change_in_formation_energy_meV": [-4, 0, -18], "the_same_at_the_conduction_band_meV": [-49, 0, -79], "mean_distance_from_Ge_to_its_4_nearest_O_Å": [1.775, 1.775, 1.776], "mean_distance_from_O_to_its_1_nearest_O_Å": [1.314, 1.313, 1.311]}, "charge_+1": {"direction": ["[1 0 0]", null, "[0 1 0]"], "change_in_formation_energy_meV": [-40, 0, -37], "the_same_at_the_conduction_band_meV": [-63, 0, -67], "mean_distance_from_Ge_to_its_5_nearest_O_Å": [1.866, 1.867, 1.866], "mean_distance_from_O_to_its_1_nearest_O_Å": [1.456, 1.457, 1.456]}, "charge_-1": {"direction": ["[1 1 0]", null, "[1 0 0]"], "change_in_formation_energy_meV": [-67, 0, -20], "mean_distance_from_Ge_to_its_4_nearest_O_Å": [1.774, 1.775, 1.775], "mean_distance_from_O_to_its_1_nearest_Ge_Å": [1.726, 1.726, 1.726]}, "(+2/+1)_above_the_valence_band_eV": [0.814, 0.85, 0.832], "(+1/-1)_above_the_valence_band_eV": [1.675, 1.689, 1.697]}}, "run_times": ["HSE06 relaxation and search for lower states of the perfect supercell, in the DFT code (120 atoms): 48 s on one H200.", "HSE06 relaxation and search for lower states, in the DFT code, 3 runs (121 atoms): 33 to 73 s each on one H100.", "HSE06 relaxations and searches for lower states under strain of the perfect supercell, in the DFT code, 5 runs (120 atoms): 47 to 87 s each on one H200.", "HSE06 relaxations and searches for lower states under strain, in the DFT code, 3 runs (121 atoms): 195 to 303 s each on one H100.", "DD-r²SCAN relaxation and search for lower states of the perfect supercell, in the DFT code (120 atoms): 39 s on one H200.", "DD-r²SCAN relaxation and search for lower states, in the DFT code, 3 runs (121 atoms): 43 to 66 s each on one H100.", "r²SCAN relaxation and search for lower states of the perfect supercell, in the DFT code (120 atoms): 177 s on 8 vCPUs (AMD EPYC).", "r²SCAN relaxation and search for lower states, in the DFT code, 3 runs (121 atoms): 256 to 784 s each on 8 vCPUs (Intel Xeon)."]}